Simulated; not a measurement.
{"reaction": "ZrCl4 + SiH3N(CH3)2 → Zr(N(CH3)2)Cl3 + SiH3Cl", "what": "Exchange of ligands in the gas: Cl on Zr changes places with N(CH3)2 on the Si of SiH3N(CH3)2.", "about": "One reaction of two uncharged molecules in the gas. The first is a precursor for atomic layer or chemical vapour deposition, a fragment of one or the product of its earlier exchanges, and the other a co-reactant, etchant, by-product or radical that it may meet. Such reactions run where doses overlap, and are only analogues of those on a surface. The reaction was listed by rule, so the same pair may react faster in another way, and its molecules may never have been made. Each is taken as a monomer, though some, such as BH3 and many of Al's, dimerise. Formulas show which atoms are joined, and no multiple bonds.", "method": {"program": "PySCF 2.15.1, in Gaussian basis sets with density fitting. Elements beyond Kr have scalar-relativistic core potentials, and lighter ones no relativity.", "search": "The learned potential OrbMol-v2 searched each molecule's shapes, conformers and spins. It sought the path from random guesses with the bonds half made, and by drawing the free molecules together, and followed each saddle down on both sides. Isomers of one complex are taken to interconvert freely.", "structures": "The lowest few forms of each molecule and the lowest path's saddles were relaxed in ωB97X-D3(BJ), in def2-TZVP with def2-SVP on C and H. So were that path's intermediates, and the reactants' complex and the deepest one where the potential binds them by over 34 kJ/mol, in one whole spin. That functional also gave the harmonic vibrations (by finite differences), the dipoles, the Mayer bond orders and the Hirshfeld charges, whose free atoms are spherical, spin-restricted Hartree–Fock ones.", "energies": "Single points on those structures in def2-TZVPD, with no counterpoise correction. ωB97M-V is the main method, and each molecule has the spin that is lowest in it. Open shells are unrestricted, and so is a singlet saddle, pair's complex or molecule with a partly filled d shell, where ωB97X-D3(BJ) finds that lower. Those states were tested for stability only in that functional, from which the others start. The d⁰ molecules of Cr, Ru and Os were tested too, unless a doubt says otherwise, but are taken as open shells only where all four functionals prefer that by 8 kJ/mol or more, since exact exchange favours it. Other singlet molecules are restricted and untested. r²SCAN has no exact exchange, and usually puts barriers too low. Spin–orbit coupling is left out, but for the levels of free O, OH and halogen atoms, which are from separate first-order PBE0 runs in our DFT code.", "CCSD(T)": "On restricted Hartree–Fock orbitals with a frozen core, in def2-TZVPP, plus MP2's change on going to def2-QZVPP. It isn't extrapolated to a complete basis. Transition metals' outer s and p shells, and the d shells of Ga to Br and In to I, are correlated in these valence bases with no counterpoise correction, which overbinds their saddles and complexes (by up to 26 kJ/mol, or 39%, in a few tests in MP2).", "thermal_terms": "Ideal gases at 1 bar, of rigid rotors with unscaled harmonic vibrations, each in one conformer. The entropy of modes under about 100 cm⁻¹ is damped by Grimme's formula. All the methods share these terms.", "rates": "Transition-state theory from the free reactants over each saddle, with Eckart's tunnelling. That is in series with their meeting, as hard spheres 5 Å across, and with the products' parting, by detailed balance with such a meeting (or for a single product, with its falling apart at kT/h). They're forward rates, in the limit of high pressure, with any complex in a steady state. An error of 10 kJ/mol changes one eightfold at 300 °C. The shared entropies' error can be tenfold too, and isn't in the spread."}, "known_errors": ["Against measurements on small molecules, ωB97M-V missed three of our five marks. Its reaction enthalpies are off by 7 kJ/mol on average (8%) in 27 cases with no transition metal, which passed, and by 20 (24%) in 14 with one, which missed. Its 16 rates of abstraction are off threefold on average, which passed. Its 12 other rates are off twentyfold, and their changes between like cases by 106%, which missed. The worst are its only two of transition metals: Ti(NMe2)4 with NH3 is ten million times too slow, for no known reason, and Fe(CO)4 with H2, which changes spin, 20,000 times too fast. Its 20 activation energies are off by 7 kJ/mol (42%), which missed. In that order CCSD(T), which lacks that Ti case, is off by 6%, 16%, elevenfold, eightfold and 21%. Four more cases have no calculated rate. Nearly all the rates are of silanes and germanes, and none is of Mo, W, Ru, Rh or Ir, nor of an exchange between centres, a silylation, an addition to an oxo or a transfer of O.", "In 47 random cases with a rate, most of them small, a separate search from other random starts gave one over ten times higher in 1 (2%), by 300,000 times, and over ten times lower in 2.", "DFT refines only the potential's lowest saddle for a stage, unless that fails. "], "molecules": {"ZrCl4": {"spin": "singlet", "reacting_bonds": ["Zr–Cl 2.31 Å, order 1.12"], "charges_e": ["Zr +0.63"], "dipole_D": 0.01, "symmetry_number": 12}, "SiH3N(CH3)2": {"spin": "singlet", "reacting_bonds": ["Si–N 1.72 Å, order 1.11"], "charges_e": ["Si +0.34"], "dipole_D": 1.06, "symmetry_number": 1}, "Zr(N(CH3)2)Cl3": {"spin": "singlet", "reacting_bonds": ["Zr–N 1.97 Å, order 1.11"], "charges_e": ["Zr +0.63"], "dipole_D": 3.83, "symmetry_number": 1}, "SiH3Cl": {"spin": "singlet", "reacting_bonds": ["Si–Cl 2.05 Å, order 1.13"], "charges_e": ["Si +0.34"], "dipole_D": 1.34, "symmetry_number": 3}}, "reaction_enthalpy_at_298_K_kJ_mol": {"ωB97M-V": 17.2, "PW6B95-D3(BJ)": 17.0, "PBE0-D3(BJ)": 15.9, "r²SCAN-D4": 17.4, "CCSD(T)": 13.2, "range": "4.2 kJ/mol, 26% of their mean size", "signs": "agree"}, "of_which_zero_point_kJ_mol": -1.4, "reaction_entropy_at_298_K_J_mol_K": 4.2, "ωB97M-V_reaction_free_energy_at_1_bar_kJ_mol": {"100 °C": 16.0, "200 °C": 16.1, "300 °C": 16.2, "400 °C": 16.4}, "paths": [{"whole_spin": "singlet", "tries": 192, "path": "The lowest found. A lower one may exist.", "stages": [{"saddle_between": "the reactants' complex and the products' complex, by descents on the potential, whose saddle is like this one", "imaginary_mode_cm-1": "113i", "enthalpy_over_the_free_reactants_at_298_K_kJ_mol": {"ωB97M-V": 20.4, "PW6B95-D3(BJ)": 19.4, "PBE0-D3(BJ)": 19.2, "r²SCAN-D4": 24.3, "CCSD(T)": 19.6, "range": "5.1 kJ/mol, 25% of their mean size", "signs": "agree"}, "of_which_zero_point_kJ_mol": 5.4, "entropy_at_298_K_J_mol_K": -183.6, "parting": ["Zr–Cl 2.70 Å, order 0.39", "Si–N 2.31 Å, order 0.34"], "forming": ["Zr–N 2.08 Å, order 0.76", "Si–Cl 2.16 Å, order 0.84"], "charge_on_the_first_reactants_atoms_e": -0.05, "structure_Å": "Zr 0.00 0.00 0.00; Cl -1.31 1.85 0.60; Cl -2.31 -1.35 0.36; Cl 0.99 -1.28 1.68; Cl 1.84 1.14 -0.91; C 0.81 -1.71 -2.41; H 1.36 -0.96 -3.01; H 1.50 -2.14 -1.67; H 0.47 -2.52 -3.08; N -0.34 -1.10 -1.73; C -1.18 -0.34 -2.66; H -1.62 -1.00 -3.42; H -2.01 0.15 -2.12; H -0.59 0.44 -3.18; Si -1.55 -2.90 -0.93; H -0.20 -3.37 -0.56; H -1.95 -2.87 -2.36; H -2.46 -3.93 -0.35"}], "lowest_complexes_found": [{"what": "the reactants' complex", "enthalpy_over_the_free_reactants_at_298_K_kJ_mol": {"ωB97M-V": -77.1, "PW6B95-D3(BJ)": -72.8, "PBE0-D3(BJ)": -69.4, "r²SCAN-D4": -64.4, "range": "12.7 kJ/mol, 18% of their mean size", "signs": "agree"}, "entropy_at_298_K_J_mol_K": -179.0, "parting": ["Zr–Cl 2.36 Å, order 0.99", "Si–N 1.80 Å, order 0.83"], "forming": ["Zr–N 2.44 Å, order 0.32", "Si–Cl 3.24 Å, order 0.04"], "charge_on_the_first_reactants_atoms_e": -0.18}]}], "rates": {"°C": [100, 200, 300, 400], "log10_rate_constant_cm3_per_molecule_and_s": {"ωB97M-V": [-18.9, -18.1, -17.6, -17.2], "PW6B95-D3(BJ)": [-18.8, -18.0, -17.5, -17.1], "PBE0-D3(BJ)": [-18.7, -18.0, -17.5, -17.1], "r²SCAN-D4": [-19.4, -18.6, -18.0, -17.5], "CCSD(T)": [-18.8, -18.0, -17.5, -17.1], "range": [0.7, 0.6, 0.5, 0.4]}, "ωB97M-V_log10_chance_per_collision": [-9.4, -8.7, -8.2, -7.8], "ωB97M-V_limited_at_300_°C_by": "a saddle", "ωB97M-V_tunnelling_factor_at_the_highest_saddle": [1.0, 1.0, 1.0, 1.0]}, "run_times": ["search over shapes, conformers and spins, with the learned potential OrbMol-v2, 4 runs (5 to 13 atoms): 12 to 26 s each on 4 vCPUs (AMD EPYC, Intel Xeon).", "ωB97X-D3(BJ) relaxations and vibrations, and single points in four functionals, in PySCF, 2 runs (5 to 13 atoms): 164 to 638 s each on 8 vCPUs (AMD EPYC, Intel Xeon).", "ωB97X-D3(BJ) relaxations and vibrations, and single points in four functionals, in PySCF, 2 runs (5 to 13 atoms): 37 to 245 s each on 4 vCPUs (AMD EPYC).", "search for a reaction's path, with the learned potential OrbMol-v2, 2 runs (18 atoms): 494 to 594 s each on 16 vCPUs (AMD EPYC, Intel Xeon).", "ωB97X-D3(BJ) saddle search and vibrations, and single points in four functionals, in PySCF (18 atoms): 1,202 s on 16 vCPUs (AMD EPYC).", "ωB97X-D3(BJ) relaxation of a complex, its vibrations, and single points in four functionals, in PySCF (18 atoms): 1,440 s on 16 vCPUs (AMD EPYC).", "CCSD(T) in a triple-zeta basis, and MP2 in that and a quadruple-zeta one, in PySCF (18 atoms): 10,650 s on 32 vCPUs (AMD EPYC).", "CCSD(T) in a triple-zeta basis, and MP2 in that and a quadruple-zeta one, in PySCF, 2 runs (5 to 13 atoms): 273 to 349 s each on 8 vCPUs (AMD EPYC).", "CCSD(T) in a triple-zeta basis, and MP2 in that and a quadruple-zeta one, in PySCF (13 atoms): 2,275 s on 16 vCPUs (AMD EPYC).", "CCSD(T) in a triple-zeta basis, and MP2 in that and a quadruple-zeta one, in PySCF (5 atoms): 24 s on 4 vCPUs (AMD EPYC)."]}